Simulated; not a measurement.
{"material": "Cmcm AgCuS(010) on I-42d CuBS₂(110)", "family": "junctions of semiconductors and insulators", "design": {"substrate": "CuBS2", "film": "AgCuS", "fit": 1}, "method": "One abrupt interface between two stoichiometric slabs in vacuum, at 0 K, with the film strained to the substrate. Indices are on the axes of each space group's standard setting. Each crystal was relaxed beforehand in r²SCAN+rVV10 in VASP. The learned potential PET-MAD ranked its faces and endings, and with D3 chose the arrangement, and but for magnetic metals and some other magnets set the film's thinning and inner displacements and each slab's far face, which DFT holds as they are. r²SCAN+rVV10 in our DFT code (PAW, 480 eV, dipole correction) relaxed up to 6 Å on each side of the interface, and the same atoms of each slab alone, for up to three pairs of endings. The values are those of the pair with the highest work of separation less the cost of its two cuts, which is the potential's less what the bare slabs gain in DFT. Band edges are those of the unstrained bulk crystals in HSE06, plus any spin–orbit shift from r²SCAN in VASP, lined up by the atoms' potentials in each slab's middle, and followed to the interface along any field there.", "check_against_measurements": {"summary": "The valence offsets were compared with published measurements on 103 pairs, whatever face was measured, and the conduction offsets on 40, many of them derived from measured gaps. They were 0.91 and 0.93 eV off (root mean square). Half of the valence offsets were within 0.38 eV, but 19 missed by over 1 eV, and the worst by 3.9 eV. Sorted afterwards, those with a face that is said to be made neutral by a partly filled plane, or with a warning of a field, did no better than predicting no change, and those with a gap of over 6 eV were about 1.2 eV off. The work and the dipole are unchecked. About a fifth of the library was added after this comparison: most of its magnets, ordered alloys and semimetals, every crystal of over 24 atoms, and those with Pr, Nd or a noble gas.", "properties": {"valence offset": {"bar": "missed, with a mean error in a change of 0.92 eV, against a bar of 0.35 and 1.76 for predicting no change", "least_change_taken_as_resolved": "0.95 eV"}, "conduction offset": {"bar": "missed, with a mean error in a change of 0.70 eV, against a bar of 0.35 and 1.42 for predicting no change", "least_change_taken_as_resolved": "0.95 eV"}}}, "known_limit": "Our DFT code often warns that a k-mesh, which is shifted off Γ, lacks the crystal's symmetry. For 107 bulk crystals with that warning, the HSE06 gaps were within 0.1 eV of VASP's. Its effect on the slabs is untested.", "warnings": ["Nothing tests how far the two crystals would react in time, or whether this interface could be grown. Other faces, endings or oxygen contents can give very different values."], "caution": "Some of these results are doubtful; see the notes after them.", "substrate": {"formula": "CuBS2", "space_group": "I-42d", "lattice_lengths_A": [4.974, 4.974, 9.012], "face": "(110)", "cells_in_the_ending": 1, "outer_planes_before_relaxing": "CuBS, S at 0.4 Å, CuBS at 1.9 Å, S at 2.1 Å", "on_the_relaxed_bare_face": "each element's outermost atom lies at a depth of 0.0 Å for S, 0.8 Å for Cu and 1.0 Å for B", "hse06_gap_eV": 2.74, "r2scan_rvv10_gap_without_spin_orbit_coupling_eV": 1.91, "spin_orbit_coupling_included": true, "bare_ionisation_energy_eV": 6.03, "bare_electron_affinity_eV": 3.29}, "film": {"formula": "AgCuS", "space_group": "Cmcm", "lattice_lengths_A": [3.934, 6.718, 8.112], "face": "(010)", "cells_in_the_ending": 1, "outer_planes_before_relaxing": "S, Ag₂Cu at 1.3 Å, Cu at 1.6 Å, S at 2.7 Å", "on_the_relaxed_bare_face": "each element's outermost atom lies at a depth of 0.0 Å for S, 1.1 Å for Cu and 1.3 Å for Ag", "note": "The lattice lengths are the unstrained crystal's, and the bare levels the strained film's.", "hse06_gap_eV": 1.13, "r2scan_rvv10_gap_without_spin_orbit_coupling_eV": 0.47, "spin_orbit_coupling_included": true, "bare_ionisation_energy_eV": 5.91, "bare_electron_affinity_eV": 4.78}, "fit": "3 cells of AgCuS(010) on 3 of CuBS₂(110), with [101] along [001], in 95.1 Å² and 258 atoms; the film is strained by +2.7% and −3.3% in the plane and +1.1% along its normal", "values": {"valence_offset_eV": 0.72, "conduction_offset_eV": -0.89, "work_of_separation_J_per_m2": 0.56, "shortest_distance_across_A": 1.92, "interface_dipole_eV": 0.6, "alignment": "straddling (type I), with the lower conduction edge in AgCuS and the higher valence edge in AgCuS"}, "standard_errors": {}, "definitions": {"valence_offset_eV": "The film's valence edge less the substrate's.", "conduction_offset_eV": "The film's conduction edge less the substrate's.", "work_of_separation_J_per_m2": "The energy to part the interface into two relaxed slabs, with the film still strained.", "shortest_distance_across_A": "The shortest distance between an atom of the substrate and one of the film.", "interface_dipole_eV": "How far joining raises the film's levels against the substrate's, from where a common vacuum level puts them."}, "search": ["the learned potential PET-MAD, with D3's dispersion, relaxed 32 placings, and has a work of separation of 0.55 J/m² for this one", "CuBS₂ ends, before relaxing and in one cell of its face, in CuBS, S at 0.4 Å, CuBS at 1.9 Å, S at 2.1 Å", "AgCuS ends, before relaxing and in one cell of its face, in S, Ag₂Cu at 1.3 Å, Cu at 1.6 Å, S at 2.7 Å"], "other_endings": [], "bonding": "shortest distance across 1.92 Å (S–B, the film's atom first); contacts within 1.17 times their covalent radii and 0.7 Å of both atoms' shortest: S–B 1.1 per nm² at 1.92 Å, S–Cu 1.1 per nm² at 2.26 Å, Ag–S 3.2 per nm² at 2.45–2.72 Å, Ag–Cu 2.1 per nm² at 2.83–3.16 Å", "structure": {"cell_A": [[-7.104, 5.545, 0.0], [-2.941, -11.091, 0.0], [0.0, 0.0, 56.0]], "symbols": "S Cu B S S Cu B S S Cu B S S Cu B S S Cu B S S Cu B S S Cu B S S Cu B S S Cu B S S Cu B S S Cu B S S Cu B S S Cu B S S Cu B S S Cu B S S Cu B S S Cu B S S Cu B S S Cu B S S Cu B S S Cu B S S Cu B S S Cu B S S Cu B S S Cu B S S Cu B S S Cu B S S Cu B S S Cu B S S Cu B S S Cu B S S Cu B S S Cu B S S Cu Ag Ag Cu S S Cu Ag Ag Cu S S Cu Ag Ag Cu S S Cu Ag Ag Cu S S Cu Ag Ag Cu S S Cu Ag Ag Cu S S Cu Ag Ag Cu S S Cu Ag Ag Cu S S Cu Ag Ag Cu S S Cu Ag Ag Cu S S Cu Ag Ag Cu S S Cu Ag Ag Cu S S Cu Ag Ag Cu S S Cu Ag Ag Cu S S Cu Ag Ag Cu S S Cu Ag Ag Cu S S Cu Ag Ag Cu S S Cu Ag Ag Cu S S Cu Ag Ag Cu S S Cu Ag Ag Cu S S Cu Ag Ag Cu S", "substrate_atoms": 132, "positions_from_the_learned_potential_A": [[-2.56, -4.95, 6.65], [-1.92, -2.99, 7.44], [-3.91, -5.63, 7.58], [-7.01, 3.59, 7.28], [-6.54, 0.78, 8.68], [-1.68, -5.52, 8.68], [-5.0, -2.82, 8.87], [-3.17, -2.22, 9.1], [-7.41, 3.3, 10.45], [-4.33, -5.57, 10.65], [-2.16, -2.77, 10.65], [-2.24, -4.71, 10.8], [-2.94, -1.93, 12.21], [-5.02, -2.77, 12.4], [-1.47, -5.55, 12.4], [-6.72, 0.55, 12.58], [-2.47, -5.0, 13.97], [-2.16, -2.77, 14.15], [-4.33, -5.55, 14.15], [-7.18, 3.61, 14.34], [-6.49, 0.84, 15.73], [-1.47, -5.55, 15.91], [-5.02, -2.77, 15.91], [-3.17, -2.23, 16.1], [-7.41, 3.32, 17.49], [-4.33, -5.55, 17.67], [-2.16, -2.77, 17.67], [-2.24, -4.71, 17.86], [-2.94, -1.93, 19.24], [-5.02, -2.77, 19.43], [-1.47, -5.55, 19.43], [-6.72, 0.55, 19.62], [-2.46, -5.01, 21.02], [-2.16, -2.78, 21.18], [-4.31, -5.56, 21.16], [-7.18, 3.62, 21.37], [-6.52, 0.83, 22.75], [-2.9, 0.16, 23.12], [-5.01, -2.78, 22.9], [-3.16, -2.15, 23.13], [-7.4, 3.15, 24.53], [-4.16, -5.7, 24.48], [-2.01, -3.12, 24.21], [-2.37, -4.61, 25.15], [-3.95, 0.6, 6.65], [-3.3, 2.56, 7.44], [-5.3, -0.09, 7.58], [-4.24, -7.5, 7.28], [-3.76, -10.31, 8.68], [-3.06, 0.03, 8.68], [-6.38, 2.72, 8.87], [-4.55, 3.33, 9.1], [-4.63, -7.79, 10.45], [-5.71, -0.03, 10.65], [-6.49, -8.31, 10.65], [-3.63, 0.84, 10.8], [-7.27, -7.48, 12.21], [-6.41, 2.77, 12.4], [-2.86, -0.0, 12.4], [-1.0, 0.55, 12.58], [-3.86, 0.55, 13.97], [-6.49, -8.32, 14.15], [-5.72, -0.0, 14.15], [-4.41, -7.48, 14.34], [-3.71, -10.25, 15.73], [-2.86, 0.0, 15.91], [-6.41, 2.77, 15.91], [-4.55, 3.32, 16.1], [-4.64, -7.77, 17.49], [-5.72, -0.0, 17.67], [-6.49, -8.32, 17.67], [-3.63, 0.84, 17.86], [-7.27, -7.48, 19.24], [-6.41, 2.77, 19.43], [-2.86, -0.0, 19.43], [-1.0, 0.55, 19.62], [-3.87, 0.53, 21.03], [-6.45, -8.33, 21.16], [-5.74, -0.01, 21.19], [-4.38, -7.48, 21.4], [-3.7, -10.25, 22.79], [-7.16, -5.49, 22.88], [-6.4, 2.75, 22.93], [-4.56, 3.38, 23.1], [-4.65, -7.88, 24.57], [-5.59, -0.13, 24.58], [-3.43, 2.49, 24.21], [-3.75, 0.97, 25.1], [-8.27, -4.95, 6.65], [-7.63, -2.99, 7.44], [-9.63, -5.63, 7.58], [-5.63, -1.95, 7.28], [-5.15, -4.76, 8.68], [-7.39, -5.52, 8.68], [-3.61, -8.37, 8.87], [-8.88, -2.22, 9.1], [-6.02, -2.25, 10.45], [-7.1, 5.52, 10.65], [-7.88, -2.77, 10.65], [-7.96, -4.71, 10.8], [-8.65, -1.93, 12.21], [-3.63, -8.32, 12.4], [-7.19, -5.55, 12.4], [-5.33, -5.0, 12.58], [-8.19, -5.0, 13.97], [-7.88, -2.77, 14.15], [0.0, 0.0, 14.15], [-5.8, -1.93, 14.34], [-5.1, -4.71, 15.73], [-7.19, -5.55, 15.91], [-3.63, -8.32, 15.91], [-8.88, -2.23, 16.1], [-6.02, -2.23, 17.49], [0.0, 0.0, 17.67], [-7.88, -2.77, 17.67], [-7.96, -4.71, 17.86], [-8.65, -1.93, 19.24], [-3.63, -8.32, 19.43], [-7.19, -5.55, 19.43], [-5.33, -5.0, 19.62], [-8.2, -4.99, 20.99], [-7.91, -2.76, 21.23], [-0.01, 0.0, 21.2], [-5.81, -1.93, 21.35], [-5.07, -4.7, 22.71], [-1.58, -5.42, 23.15], [-3.57, -8.31, 22.99], [-8.85, -2.18, 23.22], [-5.93, -2.34, 24.5], [-0.03, -0.1, 24.67], [-7.77, -2.9, 24.74], [-7.92, -4.79, 24.84], [-6.28, 2.98, 49.35], [-7.54, -7.19, 48.21], [-5.35, 1.19, 47.98], [-3.44, -2.62, 47.98], [-2.72, 0.22, 47.59], [-3.98, -9.96, 46.74], [-7.54, -7.18, 45.9], [-5.86, -6.26, 44.76], [-3.67, 2.08, 44.55], [-1.77, -1.66, 44.54], [-3.99, -9.95, 44.45], [-2.72, 0.21, 43.27], [-5.86, -6.25, 42.52], [-7.54, -7.18, 41.37], [-5.33, 1.14, 41.2], [-3.45, -2.56, 41.19], [-2.72, 0.21, 41.02], [-4.4, -0.71, 39.88], [-7.54, -7.18, 39.12], [-6.27, 2.98, 37.98], [-3.65, 2.06, 37.8], [-1.78, -1.64, 37.8], [-4.39, -0.71, 37.63], [-2.72, 0.21, 36.48], [-6.27, 2.99, 35.73], [-7.54, -7.18, 34.58], [-5.33, 1.14, 34.41], [-3.45, -2.56, 34.4], [-2.72, 0.21, 34.23], [-4.4, -0.71, 33.09], [-7.54, -7.18, 32.33], [-6.1, 2.7, 31.1], [-3.48, 2.01, 31.31], [-1.59, -1.74, 30.8], [-4.44, -0.85, 30.86], [-2.73, 0.18, 29.85], [-6.07, 2.0, 28.87], [-4.38, 3.35, 28.85], [-4.77, 0.42, 27.49], [-4.73, -4.41, 27.5], [-2.33, -0.65, 27.79], [-3.8, -2.03, 26.92], [-5.87, -6.26, 49.35], [-4.19, -5.34, 48.21], [-4.94, -8.06, 47.98], [-7.2, 4.77, 47.98], [-9.42, -3.47, 47.59], [-7.74, -2.56, 46.74], [-4.19, -5.33, 45.9], [-2.51, -4.42, 44.76], [-3.26, -7.16, 44.55], [-8.47, -5.36, 44.54], [-7.74, -2.56, 44.45], [-9.42, -3.48, 43.27], [-2.51, -4.41, 42.52], [-4.19, -5.33, 41.37], [-4.92, -8.1, 41.2], [-7.21, 4.83, 41.19], [-9.41, -3.49, 41.02], [-3.99, -9.95, 39.88], [-4.19, -5.33, 39.12], [-5.86, -6.26, 37.98], [-3.25, -7.18, 37.8], [-8.48, -5.34, 37.8], [-3.99, -9.96, 37.63], [-9.42, -3.48, 36.48], [-5.86, -6.25, 35.73], [-4.19, -5.33, 34.58], [-4.92, -8.1, 34.41], [-7.21, 4.83, 34.4], [-9.41, -3.49, 34.23], [-3.99, -9.95, 33.09], [-4.19, -5.33, 32.33], [-5.82, -6.35, 31.05], [-3.18, -7.42, 31.56], [-8.57, -5.7, 30.55], [-3.9, -10.02, 30.85], [-9.37, -3.45, 29.77], [-5.53, -6.52, 28.73], [-3.23, -7.07, 28.82], [-5.1, -8.81, 27.57], [-6.9, 4.07, 28.04], [-9.4, -3.54, 27.52], [-0.65, 0.39, 26.77], [-2.52, -4.41, 49.35], [-7.95, 2.05, 48.21], [-8.7, -0.66, 47.98], [-6.79, -4.47, 47.98], [-6.07, -1.62, 47.59], [-4.39, -0.72, 46.74], [-7.95, 2.06, 45.9], [-6.27, 2.98, 44.76], [-7.01, 0.23, 44.55], [-5.12, -3.51, 44.54], [-4.39, -0.71, 44.45], [-6.07, -1.64, 43.27], [-6.27, 2.99, 42.52], [-7.94, 2.06, 41.37], [-8.68, -0.71, 41.2], [-6.8, -4.41, 41.19], [-6.07, -1.64, 41.02], [-7.74, -2.56, 39.88], [-7.94, 2.06, 39.12], [-2.51, -4.41, 37.98], [-7.0, 0.21, 37.8], [-5.13, -3.49, 37.8], [-7.74, -2.56, 37.63], [-6.07, -1.64, 36.48], [-2.51, -4.41, 35.73], [-7.94, 2.06, 34.58], [-8.68, -0.71, 34.41], [-6.8, -4.41, 34.4], [-6.07, -1.64, 34.23], [-7.74, -2.56, 33.09], [-7.94, 2.06, 32.33], [-2.41, -4.58, 31.15], [-7.02, 0.1, 30.94], [-4.92, -3.64, 30.73], [-7.63, -2.65, 30.88], [-6.03, -1.81, 29.65], [-2.06, -5.15, 29.01], [-2.68, -3.12, 28.49], [-7.55, 0.43, 26.89], [-7.16, -5.67, 26.98], [-6.06, -1.97, 27.35], [-8.11, -2.13, 26.45]], "relaxed_positions_A": [[-2.56, -4.95, 6.65], [-1.92, -2.99, 7.44], [-3.91, -5.63, 7.58], [-7.01, 3.59, 7.28], [-6.54, 0.78, 8.68], [-1.68, -5.52, 8.68], [-5.0, -2.82, 8.87], [-3.17, -2.22, 9.1], [-7.41, 3.3, 10.45], [-4.33, -5.57, 10.65], [-2.16, -2.77, 10.65], [-2.24, -4.71, 10.8], [-2.94, -1.93, 12.21], [-5.02, -2.77, 12.4], [-1.47, -5.55, 12.4], [-6.72, 0.55, 12.58], [-2.47, -5.0, 13.97], [-2.16, -2.77, 14.15], [-4.33, -5.55, 14.15], [-7.18, 3.61, 14.34], [-6.49, 0.84, 15.73], [-1.47, -5.55, 15.91], [-5.02, -2.77, 15.91], [-3.17, -2.23, 16.1], [-7.41, 3.32, 17.49], [-4.33, -5.55, 17.67], [-2.16, -2.77, 17.67], [-2.24, -4.71, 17.86], [-2.94, -1.93, 19.24], [-5.02, -2.77, 19.43], [-1.47, -5.55, 19.43], [-6.72, 0.55, 19.62], [-2.45, -5.01, 21.02], [-2.15, -2.78, 21.17], [-4.31, -5.56, 21.17], [-7.18, 3.61, 21.37], [-6.52, 0.82, 22.74], [-2.93, 0.18, 23.22], [-4.99, -2.79, 22.89], [-3.14, -2.15, 23.11], [-7.37, 3.15, 24.53], [-4.15, -5.69, 24.53], [-2.0, -3.12, 24.21], [-2.35, -4.6, 25.19], [-3.95, 0.6, 6.65], [-3.3, 2.56, 7.44], [-5.3, -0.09, 7.58], [-4.24, -7.5, 7.28], [-3.76, -10.31, 8.68], [-3.06, 0.03, 8.68], [-6.38, 2.72, 8.87], [-4.55, 3.33, 9.1], [-4.63, -7.79, 10.45], [-5.71, -0.03, 10.65], [-6.49, -8.31, 10.65], [-3.63, 0.84, 10.8], [-7.27, -7.48, 12.21], [-6.41, 2.77, 12.4], [-2.86, 0.0, 12.4], [-1.0, 0.55, 12.58], [-3.86, 0.55, 13.97], [-6.49, -8.32, 14.15], [-5.72, 0.0, 14.15], [-4.41, -7.48, 14.34], [-3.71, -10.25, 15.73], [-2.86, 0.0, 15.91], [-6.41, 2.77, 15.91], [-4.55, 3.32, 16.1], [-4.64, -7.77, 17.49], [-5.72, 0.0, 17.67], [-6.49, -8.32, 17.67], [-3.63, 0.84, 17.86], [-7.27, -7.48, 19.24], [-6.41, 2.77, 19.43], [-2.86, 0.0, 19.43], [-1.0, 0.55, 19.62], [-3.86, 0.52, 21.04], [-6.44, -8.33, 21.14], [-5.73, -0.03, 21.18], [-4.37, -7.49, 21.39], [-3.71, -10.25, 22.79], [-7.15, -5.52, 22.88], [-6.38, 2.75, 22.92], [-4.55, 3.35, 23.07], [-4.65, -7.89, 24.57], [-5.58, -0.15, 24.55], [-3.42, 2.44, 24.2], [-3.8, 0.99, 25.17], [-8.27, -4.95, 6.65], [-7.63, -2.99, 7.44], [-9.63, -5.63, 7.58], [-5.63, -1.95, 7.28], [-5.15, -4.76, 8.68], [-7.39, -5.52, 8.68], [-3.61, -8.37, 8.87], [-8.88, -2.22, 9.1], [-6.02, -2.25, 10.45], [-7.1, 5.52, 10.65], [-7.88, -2.77, 10.65], [-7.96, -4.71, 10.8], [-8.65, -1.93, 12.21], [-3.63, -8.32, 12.4], [-7.19, -5.55, 12.4], [-5.33, -5.0, 12.58], [-8.19, -5.0, 13.97], [-7.88, -2.77, 14.15], [0.0, 0.0, 14.15], [-5.8, -1.93, 14.34], [-5.1, -4.71, 15.73], [-7.19, -5.55, 15.91], [-3.63, -8.32, 15.91], [-8.88, -2.23, 16.1], [-6.02, -2.23, 17.49], [0.0, 0.0, 17.67], [-7.88, -2.77, 17.67], [-7.96, -4.71, 17.86], [-8.65, -1.93, 19.24], [-3.63, -8.32, 19.43], [-7.19, -5.55, 19.43], [-5.33, -5.0, 19.62], [-8.2, -4.98, 21.0], [-7.92, -2.75, 21.24], [-0.01, -0.0, 21.2], [-5.81, -1.95, 21.34], [-5.06, -4.72, 22.72], [-1.58, -5.41, 23.2], [-3.56, -8.3, 22.99], [-8.84, -2.17, 23.23], [-5.9, -2.36, 24.5], [-0.01, -0.1, 24.68], [-7.75, -2.92, 24.74], [-7.9, -4.8, 24.84], [-6.27, 2.96, 49.37], [-7.54, -7.21, 48.23], [-5.35, 1.17, 48.01], [-3.44, -2.64, 48.0], [-2.72, 0.21, 47.61], [-3.98, -9.98, 46.76], [-7.54, -7.2, 45.93], [-5.86, -6.28, 44.78], [-3.66, 2.06, 44.57], [-1.77, -1.68, 44.56], [-3.98, -9.97, 44.47], [-2.72, 0.2, 43.3], [-5.86, -6.27, 42.54], [-7.53, -7.2, 41.39], [-5.33, 1.12, 41.22], [-3.45, -2.58, 41.21], [-2.72, 0.19, 41.04], [-4.39, -0.73, 39.9], [-7.53, -7.2, 39.14], [-6.27, 2.97, 38.0], [-3.65, 2.05, 37.83], [-1.78, -1.66, 37.82], [-4.39, -0.73, 37.65], [-2.72, 0.2, 36.51], [-6.27, 2.97, 35.75], [-7.53, -7.2, 34.6], [-5.33, 1.12, 34.43], [-3.45, -2.58, 34.42], [-2.72, 0.19, 34.25], [-4.39, -0.73, 33.11], [-7.53, -7.2, 32.35], [-6.13, 2.73, 31.13], [-3.51, 1.95, 31.41], [-1.71, -1.82, 30.78], [-4.44, -0.85, 30.88], [-2.76, 0.19, 29.86], [-6.11, 2.12, 28.89], [-4.35, 3.37, 28.86], [-4.75, 0.45, 27.66], [-4.67, -4.49, 27.04], [-2.29, -0.66, 27.82], [-3.83, -1.99, 26.97], [-5.87, -6.28, 49.37], [-4.19, -5.36, 48.23], [-4.94, -8.07, 48.01], [-7.2, 4.75, 48.0], [-9.42, -3.49, 47.61], [-7.74, -2.58, 46.76], [-4.19, -5.35, 45.93], [-2.51, -4.43, 44.78], [-3.26, -7.18, 44.57], [-8.46, -5.37, 44.56], [-7.74, -2.58, 44.47], [-9.42, -3.5, 43.3], [-2.51, -4.42, 42.54], [-4.18, -5.35, 41.39], [-4.92, -8.12, 41.22], [-7.21, 4.81, 41.21], [-9.41, -3.5, 41.04], [-3.99, -9.97, 39.9], [-4.18, -5.35, 39.14], [-5.86, -6.28, 38.0], [-3.24, -7.2, 37.83], [-8.48, -5.35, 37.82], [-3.98, -9.97, 37.65], [-9.42, -3.5, 36.51], [-5.86, -6.27, 35.75], [-4.18, -5.35, 34.6], [-4.92, -8.12, 34.43], [-7.21, 4.81, 34.42], [-9.41, -3.5, 34.25], [-3.99, -9.97, 33.11], [-4.18, -5.35, 32.35], [-5.8, -6.38, 31.06], [-3.17, -7.49, 31.76], [-8.54, -5.7, 30.58], [-3.92, -10.05, 30.86], [-9.39, -3.47, 29.8], [-5.54, -6.45, 28.74], [-3.32, -7.08, 29.03], [-5.08, -8.74, 27.63], [-6.81, 4.23, 28.02], [-9.38, -3.52, 27.57], [-0.69, 0.46, 26.75], [-2.52, -4.43, 49.37], [-7.95, 2.04, 48.23], [-8.7, -0.68, 48.01], [-6.79, -4.49, 48.0], [-6.07, -1.64, 47.61], [-4.39, -0.73, 46.76], [-7.95, 2.05, 45.93], [-6.27, 2.96, 44.78], [-7.01, 0.21, 44.57], [-5.12, -3.52, 44.56], [-4.39, -0.73, 44.47], [-6.07, -1.65, 43.3], [-6.27, 2.97, 42.54], [-7.94, 2.04, 41.39], [-8.67, -0.73, 41.22], [-6.8, -4.43, 41.21], [-6.06, -1.66, 41.04], [-7.74, -2.58, 39.9], [-7.94, 2.05, 39.14], [-2.51, -4.43, 38.0], [-7.0, 0.2, 37.83], [-5.13, -3.51, 37.82], [-7.74, -2.58, 37.65], [-6.07, -1.65, 36.51], [-2.51, -4.42, 35.75], [-7.94, 2.04, 34.6], [-8.67, -0.73, 34.43], [-6.8, -4.43, 34.42], [-6.06, -1.66, 34.25], [-7.74, -2.58, 33.11], [-7.94, 2.05, 32.35], [-2.43, -4.54, 31.14], [-7.04, 0.1, 30.96], [-4.93, -3.63, 30.77], [-7.65, -2.65, 30.91], [-6.05, -1.8, 29.69], [-2.12, -5.18, 29.02], [-2.91, -3.22, 28.52], [-7.53, 0.4, 26.98], [-7.25, -5.53, 27.08], [-6.06, -1.97, 27.4], [-8.1, -2.13, 26.46]], "largest_force_eV_per_A": 0.064}, "notes_on_the_results": {"warnings": ["The joined cell has rearranged, moving an atom of Ag in AgCuS by 2.3 Å, and another search could end elsewhere.", "Alone, the slab of AgCuS has rearranged, moving an atom of Cu by 2.3 Å. Its bare levels are that slab's, and the work is measured against it."]}, "run_times": ["structure search with the learned potential PET-MAD and D3 (258 atoms): 1,152 s on 16 vCPUs (AMD EPYC).", "r²SCAN+rVV10 potentials and edges of a bulk crystal in our DFT code, 2 runs (6 to 8 atoms): 5 to 9 s each on 16 vCPUs (AMD EPYC).", "HSE06 band edges of a bulk crystal in our DFT code, 2 runs (6 to 8 atoms): 9 to 13 s each on 16 vCPUs (AMD EPYC).", "r²SCAN+rVV10 relaxation of a slab in our DFT code, 3 runs (126 to 258 atoms): 99 to 910 s each on 16 vCPUs (AMD EPYC, Intel Xeon).", "r²SCAN+rVV10 single point of a slab in our DFT code, 3 runs (126 to 258 atoms): 101 to 550 s each on 16 vCPUs (AMD EPYC, Intel Xeon)."]}